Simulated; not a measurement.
{"formula": "NaAcTe2", "space_group": "R-3m", "property": "band gap", "method": {"name": "HSE06, without phonons or spin–orbit coupling, but for the values that name the coupling", "program": "dft", "known_error": "In our tests on 150 semiconductors to which it gave 1 to 4 eV, HSE06 missed the measured gap by 0.3 eV on average, and was up to about 1 eV too narrow in ionic ones."}, "notes": ["The change that spin–orbit coupling makes to the gap is from HSE06 made self-consistent with it.", "In our tests on 16 gaps under 4 eV, HSE06 with the coupling was 0.2 eV narrower than measured on average, and it can be 1 eV narrower in an ionic crystal.", "Coordinates of k are in the reciprocal axes of the conventional cell."], "structure": {"cell": {"a": 4.748, "c": 22.317}, "sites": [["Na", "3a", 0, 0, 0], ["Ac", "3b", 0, 0, 0.5], ["Te", "6c", 0, 0, 0.2511]], "relaxed_in": "r²SCAN+rVV10", "starting_structure": "a guess, made by putting other elements into a structure that a learned potential had relaxed, and scaling its cell"}, "values": {"band_gap_eV": 2.24, "gap_type": "indirect", "valence_top_at": "Γ", "conduction_bottom_at": "zone-boundary point k = (0, 0.5, 1)", "least_direct_gap_eV": 2.93, "least_direct_gap_at": "zone-boundary point k = (0, 0.5, 1)", "band_gap_with_spin_orbit_eV": 2.0, "least_direct_gap_with_spin_orbit_eV": 2.66}, "ground_state": {"method": "r²SCAN+rVV10", "program": "dft", "energy_above_hull_meV_per_atom": 0, "band_gap_eV": 1.94, "band_gap_with_spin_orbit_eV": 1.73, "magnetic_order": "none"}, "run_times": {"this_property": ["HSE06 single point with band energies (4 atoms, 64 k-points, bands at 3 k-points): 16 s on 16 vCPUs (Intel Xeon).", "HSE06 single point (4 atoms, 36 k-points): 8 s on 16 vCPUs (Intel Xeon).", "HSE06+SOC single point (4 atoms, 36 k-points): 61 s on 16 vCPUs (AMD EPYC).", "Together these used 23 vCPU-minutes."]}}